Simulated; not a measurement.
{"formula": "Ca10(PO4)6Te", "space_group": "P-3", "property": "band gap", "method": {"name": "HSE06, without phonons or spin–orbit coupling, but for the values that name the coupling", "program": "dft", "known_error": "In our tests on crystals other than halides to which it gave 4 to 6 eV, HSE06 missed 14 measured band gaps by 0.4 eV on average, nearly always too narrow, and 28 edges of absorption by as much, either way."}, "notes": ["The change that spin–orbit coupling makes to the gap is from HSE06 made self-consistent with it.", "HSE06's band edges weren't searched for again with the coupling, so its gap with that may really be narrower."], "caution": "The crystal's structure or ground state is in some doubt; see the notes after the results.", "values": {"band_gap_eV": 4.64, "gap_type": "indirect, but nearly direct", "valence_top_at": "A", "conduction_bottom_at": "Γ", "least_direct_gap_eV": 4.66, "least_direct_gap_at": "Γ", "band_gap_with_spin_orbit_eV": 4.44, "least_direct_gap_with_spin_orbit_eV": 4.46}, "structure": {"cell": {"a": 9.58, "c": 6.847}, "sites": [["Ca", "2d", "1/3", "2/3", 0.0098], ["Ca", "2d", "1/3", "2/3", 0.5187], ["Ca", "6g", 0.0176, 0.273, 0.7398], ["P", "6g", 0.0302, 0.4024, 0.2476], ["O", "6g", 0.0735, 0.3096, 0.3977], ["O", "6g", 0.0965, 0.3964, 0.0461], ["O", "6g", 0.1171, 0.5838, 0.3031], ["O", "6g", 0.1548, 0.6706, 0.7523], ["Te", "1a", 0, 0, 0]], "relaxed_in": "r²SCAN", "starting_structure": "a guess, made by putting other elements into another crystal's structure, and relaxing or resizing it with learned potentials"}, "ground_state": {"method": "r²SCAN", "program": "dft", "energy_above_hull_meV_per_atom": 0, "band_gap_eV": 3.93, "band_gap_with_spin_orbit_eV": 3.75, "magnetic_order": "none"}, "notes_on_the_results": {"notes": ["The remaining notes are on the crystal's structure and ground state.", "The ground state's band edges weren't searched for again with spin–orbit coupling, so its gap with that may be too wide."]}, "run_times": {"this_property": ["HSE06 single point with band energies, 2 runs (41 atoms): 22 s (9 k-points, bands at 1 k-point) and 42 s (12 k-points, bands at 2 k-points) on 16 vCPUs.", "HSE06+SOC single point with band energies (41 atoms, 9 k-points, bands at 1 k-point): 1.8 min on 32 vCPUs (AMD EPYC).", "Together these used 74 vCPU-minutes."]}}